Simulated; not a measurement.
{"series": "Thermal ALD on Ni(111) from Ni(acac)2", "what_changes": "the co-reactant", "about": "These values are gathered from the members' own records, and the series may have further members that aren't given here. A pair of members is compared in the methods that have both. The methods disagree on it if two put it in opposite orders, each by more than any stated margin, and it's otherwise too close to tell if one is within that margin. Signs are counted likewise. A percentage is null where the mean size is within the margin. Agreement between methods doesn't show that they're right.", "quantities": [{"quantity": "the lowest temperature at which the film grows, limited or not, in K", "methods_and_checks": ["Our own mean-field simulations of thermal ALD on one face of the film, every 25 °C from 50 to 650 °C, with rate constants from plane-wave DFT: rev-vdW-DF2's structures and vibrations, and each functional's single points. Doses are 10 Pa of the precursor for 2 s and 100 Pa of each co-reactant for 10 s. optB88-vdW is close kin to rev-vdW-DF2, and RPBE has no dispersion, which can give a molecule a false barrier to landing. The model has only the film's own surface and buries free carbon only where a quantity says so, so it can miss the decomposition that ends a real window. It assumes that by-products never return, so that an uphill cycle can run, that a dose of Si or B limits itself, and that just one layer of a compound film can react in a cycle, and mixes freely. It also assumes that H and a co-reactant's own species don't crowd the precursor's, though in DFT's layers they do. Many windows rest on that, so a note gives rev-vdW-DF2's value with shared crowding where it differs. Each cycle has its own list of steps, whose choice can change a carbon-bearing precursor's growth hundreds of times, and decide whether there is any. A full layer can jam, since a step's products need their whole size in it, which can give a false lack of growth. Growth can be very sensitive to those sizes: making one residue 7% smaller cut one cycle's a hundredfold, and giving fragments that differ only in H their own sizes, in place of one, moved some onsets by over 200 K, in several functionals alike. Growth counts as the film's where it's near its composition, the precursor doesn't go on depositing with its residues, and no one foreign solid stays favoured, with over one atom a nm² of its foreign elements on the face, through all the doses (in unlimited growth, the precursor's) of the last cycle, or of most of the last ones where they swing. One usually is after some dose, so a real film may be impure. Growth doesn't count as self-limited where a longer dose of the precursor, or of a co-reactant with Al or Zn, was found to raise the deposit steeply, to several layers. All four functionals put every checked deposition from a halide, a carbonyl or RuO4 too far uphill, by about half of its enthalpy's mean size, so a lack of growth, or etching, may be false even where they agree. This model missed our pass mark against published processes (70% of each outcome right, and temperatures within 50 K, better than guessing their median and 75% in order). So did an earlier version, whose cases guided its changes. It ran at its own doses, on flat faces, and is fitted to no case, but wasn't built blind to any. Growth counted, self-limited or not, at any temperature that the paper tried, unless one foreign solid stayed favoured. The figures are rev-vdW-DF2's. Its new cases are too few for a pass. Of 6 processes that grew the metal, it grew it in 3, but all of those are just old cases with one more dose. In 6 that grew an oxide or a nitride, it grew no metal, but nothing else either. For 7 precursors, its temperatures of decomposition were a mean 219 K from the published ones (42% of the absolute temperature; +162 K with its sign), or 120 K (23%; +40 K) if their carbon can become graphite, against 85 K for guessing their median. Many of the published ones are only upper bounds, and one is disputed. On the old cases, which are no test of the changes, it grew the metal in 19 of the 24 that did (RPBE in 4, and rev-vdW-DF2 in 2 if every adsorbate crowds every other), and wrongly in 3 of the 11 that didn't. It was off by 78 K (16%; +58 K) in 18 lowest reported temperatures of growth, against 47 K for guessing, and by 267 K (50%; +255 K) in 8 of decomposition, or 126 K (24%; +37 K) with graphite, against 86 K. Temperatures outside 50 to 650 °C count as those ends, and without graphite 9 of the 15 precursors didn't decompose below 650 °C. Most of the processes that grew the metal burn the ligands of Ru, Rh or Ir, and none confirms the model's growth from a chloride, or of a silicide or an aluminide. The model also missed our pass mark on published processes for Co, Cu, Ni, Pt, W and four nitrides, with no silicide or aluminide among them. They were listed beforehand, but the model was then changed after runs on closely related cycles, and a few weren't calculated. In rev-vdW-DF2 it grew the metal in 13 of 15 that did (7 if every adsorbate crowds every other, and 4 in RPBE), though two of those were only a Cu precursor's own decomposition. The count stayed at 13 until more of nitrogen's steps were added, which made it 14, but that came after these results had been seen, so the gain is no test. It grew the metal in just 2 of 12 more that had been set aside as poorer tests. It grew a conducting nitride in 2 of 10 that did, and only from 450 °C. Of 28 that gave an oxide, another nitride or nothing, it wrongly grew the conductor in 11 (4 with that crowding), and nothing in 14. With O₂ or O₃ as the only co-reactant, all 12 processes of Co, Cu, Ni and W really gave oxides, but it gave the metal in 7. It was off by a mean 122 K (23% of the absolute temperature; +89 K with its sign) in 11 lowest reported temperatures of growth, most of all on the nitrides, against 79 K for guessing their median. In 11 temperatures of decomposition, many only bounds and none on Cu or Ni, it was off by 264 K (51%; +264 K), or 135 K (26%; +84 K) with graphite, against 66 K. Those figures count as 650 °C the 2 that didn't grow below that, and the 7 that didn't decompose (1 with graphite)."], "members": [{"member": "(CH3)2NNH2", "note": "None up to 923 K in rev-vdW-DF2, r²SCAN+rVV10, optB88-vdW and RPBE. The cycles already deposit from 648 K in rev-vdW-DF2 (solid C) and 548 K in optB88-vdW (solid C), and only the favouring of that solid keeps this from counting. How much of it would form wasn't calculated. With no Hubbard U, rev-vdW-DF2 forms NiO from its elements with a static energy of -1.50 eV, 40% less in size than r²SCAN+rVV10's -2.51, so it may miss an oxide. The precursor's carbon has no sink in the model's main runs, so any that stays shuts the face, and limits the growth by assumption. A lack of deposition by the precursor alone, or a window's upper end, is therefore no sign that it's stable. In the other limit, if its carbon can also become graphite with no barrier, which may be too easy, the precursor alone first goes on depositing at 225 °C in rev-vdW-DF2. Only bare C atoms and chains become graphite, so any other fragments can jam the face, and delay that by over 100 K."}, {"member": "(CH3)3CNH2", "note": "None up to 923 K in rev-vdW-DF2, r²SCAN+rVV10, optB88-vdW and RPBE. With no Hubbard U, rev-vdW-DF2 forms NiO from its elements with a static energy of -1.50 eV, 40% less in size than r²SCAN+rVV10's -2.51, so it may miss an oxide. The precursor's carbon has no sink in the model's main runs, so any that stays shuts the face, and limits the growth by assumption. A lack of deposition by the precursor alone, or a window's upper end, is therefore no sign that it's stable. In the other limit, if its carbon can also become graphite with no barrier, which may be too easy, the precursor alone first goes on depositing at 225 °C in rev-vdW-DF2. Only bare C atoms and chains become graphite, so any other fragments can jam the face, and delay that by over 100 K."}, {"member": "Al(CH3)3", "note": "None up to 923 K in rev-vdW-DF2, r²SCAN+rVV10, optB88-vdW and RPBE. With no Hubbard U, rev-vdW-DF2 forms NiO from its elements with a static energy of -1.50 eV, 40% less in size than r²SCAN+rVV10's -2.51, so it may miss an oxide. The precursor's carbon has no sink in the model's main runs, so any that stays shuts the face, and limits the growth by assumption. A lack of deposition by the precursor alone, or a window's upper end, is therefore no sign that it's stable. In the other limit, if its carbon can also become graphite with no barrier, which may be too easy, the precursor alone first goes on depositing at 225 °C in rev-vdW-DF2. Only bare C atoms and chains become graphite, so any other fragments can jam the face, and delay that by over 100 K."}, {"member": "AlH3(N(CH3)3)", "note": "None up to 923 K in rev-vdW-DF2, r²SCAN+rVV10, optB88-vdW and RPBE. With no Hubbard U, rev-vdW-DF2 forms NiO from its elements with a static energy of -1.50 eV, 40% less in size than r²SCAN+rVV10's -2.51, so it may miss an oxide. The precursor's carbon has no sink in the model's main runs, so any that stays shuts the face, and limits the growth by assumption. A lack of deposition by the precursor alone, or a window's upper end, is therefore no sign that it's stable. In the other limit, if its carbon can also become graphite with no barrier, which may be too easy, the precursor alone first goes on depositing at 225 °C in rev-vdW-DF2. Only bare C atoms and chains become graphite, so any other fragments can jam the face, and delay that by over 100 K."}, {"member": "B2H6", "note": "None up to 923 K in rev-vdW-DF2, r²SCAN+rVV10, optB88-vdW and RPBE. With no Hubbard U, rev-vdW-DF2 forms NiO from its elements with a static energy of -1.50 eV, 40% less in size than r²SCAN+rVV10's -2.51, so it may miss an oxide. The precursor's carbon has no sink in the model's main runs, so any that stays shuts the face, and limits the growth by assumption. A lack of deposition by the precursor alone, or a window's upper end, is therefore no sign that it's stable. In the other limit, if its carbon can also become graphite with no barrier, which may be too easy, the precursor alone first goes on depositing at 225 °C in rev-vdW-DF2. Only bare C atoms and chains become graphite, so any other fragments can jam the face, and delay that by over 100 K. Near or below the simulated amounts of B*, DFT's layers rebuild the face or react, so their saturation is unsure, and a real face may go on reacting."}, {"member": "CH3CH(CH3)OH", "note": "None up to 923 K in rev-vdW-DF2, r²SCAN+rVV10, optB88-vdW and RPBE. The cycles already deposit from 873 K in optB88-vdW (solid C), and only the favouring of that solid keeps this from counting. How much of it would form wasn't calculated. With no Hubbard U, rev-vdW-DF2 forms NiO from its elements with a static energy of -1.50 eV, 40% less in size than r²SCAN+rVV10's -2.51, so it may miss an oxide. The precursor's carbon has no sink in the model's main runs, so any that stays shuts the face, and limits the growth by assumption. A lack of deposition by the precursor alone, or a window's upper end, is therefore no sign that it's stable. In the other limit, if its carbon can also become graphite with no barrier, which may be too easy, the precursor alone first goes on depositing at 225 °C in rev-vdW-DF2. Only bare C atoms and chains become graphite, so any other fragments can jam the face, and delay that by over 100 K."}, {"member": "CH3CH2I and then H2", "note": "None up to 923 K in RPBE. With shared crowding, 548 K. The cycles already deposit from 448 K in optB88-vdW (solid C), and only the favouring of that solid keeps this from counting. How much of it would form wasn't calculated. At 300 °C rev-vdW-DF2 favours solid C after Ni(acac)2, by 1.00 eV an atom; and C after CH3CH2I, by 1.12 eV an atom. The model keeps such atoms on top, for another dose to remove, so a real film may be less pure, or that solid. With no Hubbard U, rev-vdW-DF2 forms NiO from its elements with a static energy of -1.50 eV, 40% less in size than r²SCAN+rVV10's -2.51, so it may miss an oxide. The precursor's carbon has no sink in the model's main runs, so any that stays shuts the face, and limits the growth by assumption. A lack of deposition by the precursor alone, or a window's upper end, is therefore no sign that it's stable. In the other limit, if its carbon can also become graphite with no barrier, which may be too easy, the precursor alone first goes on depositing at 225 °C in rev-vdW-DF2. Only bare C atoms and chains become graphite, so any other fragments can jam the face, and delay that by over 100 K.", "rev-vdW-DF2": 473.0, "r²SCAN+rVV10": 473.0, "optB88-vdW": 473.0}, {"member": "CH3CH2OH", "note": "None up to 923 K in rev-vdW-DF2, r²SCAN+rVV10, optB88-vdW and RPBE. The cycles already deposit from 848 K in optB88-vdW (solid C), and only the favouring of that solid keeps this from counting. How much of it would form wasn't calculated. With no Hubbard U, rev-vdW-DF2 forms NiO from its elements with a static energy of -1.50 eV, 40% less in size than r²SCAN+rVV10's -2.51, so it may miss an oxide. The precursor's carbon has no sink in the model's main runs, so any that stays shuts the face, and limits the growth by assumption. A lack of deposition by the precursor alone, or a window's upper end, is therefore no sign that it's stable. In the other limit, if its carbon can also become graphite with no barrier, which may be too easy, the precursor alone first goes on depositing at 225 °C in rev-vdW-DF2. Only bare C atoms and chains become graphite, so any other fragments can jam the face, and delay that by over 100 K."}, {"member": "CH3OH", "note": "None up to 923 K in rev-vdW-DF2, r²SCAN+rVV10, optB88-vdW and RPBE. The cycles already deposit from 873 K in optB88-vdW (solid C), and only the favouring of that solid keeps this from counting. How much of it would form wasn't calculated. With no Hubbard U, rev-vdW-DF2 forms NiO from its elements with a static energy of -1.50 eV, 40% less in size than r²SCAN+rVV10's -2.51, so it may miss an oxide. The precursor's carbon has no sink in the model's main runs, so any that stays shuts the face, and limits the growth by assumption. A lack of deposition by the precursor alone, or a window's upper end, is therefore no sign that it's stable. In the other limit, if its carbon can also become graphite with no barrier, which may be too easy, the precursor alone first goes on depositing at 225 °C in rev-vdW-DF2. Only bare C atoms and chains become graphite, so any other fragments can jam the face, and delay that by over 100 K."}, {"member": "H2", "note": "None up to 923 K in RPBE. At 325 °C rev-vdW-DF2 favours solid C after Ni(acac)2, by 1.01 eV an atom. The model keeps such atoms on top, for another dose to remove, so a real film may be less pure, or that solid. With no Hubbard U, rev-vdW-DF2 forms NiO from its elements with a static energy of -1.50 eV, 40% less in size than r²SCAN+rVV10's -2.51, so it may miss an oxide. The precursor's carbon has no sink in the model's main runs, so any that stays shuts the face, and limits the growth by assumption. A lack of deposition by the precursor alone, or a window's upper end, is therefore no sign that it's stable. In the other limit, if its carbon can also become graphite with no barrier, which may be too easy, the precursor alone first goes on depositing at 225 °C in rev-vdW-DF2. Only bare C atoms and chains become graphite, so any other fragments can jam the face, and delay that by over 100 K.", "rev-vdW-DF2": 498.0, "r²SCAN+rVV10": 473.0, "optB88-vdW": 473.0}, {"member": "H2O", "note": "None up to 923 K in RPBE. With shared crowding, none. The cycles already deposit from 473 K in rev-vdW-DF2 (solid C), 473 K in r²SCAN+rVV10 (solid C) and 473 K in optB88-vdW (solid C), and only the favouring of that solid keeps this from counting. How much of it would form wasn't calculated. At 325 °C rev-vdW-DF2 favours solid C after Ni(acac)2, by 0.95 eV an atom. The model keeps such atoms on top, for another dose to remove, so a real film may be less pure, or that solid. With no Hubbard U, rev-vdW-DF2 forms NiO from its elements with a static energy of -1.50 eV, 40% less in size than r²SCAN+rVV10's -2.51, so it may miss an oxide. The precursor's carbon has no sink in the model's main runs, so any that stays shuts the face, and limits the growth by assumption. A lack of deposition by the precursor alone, or a window's upper end, is therefore no sign that it's stable. In the other limit, if its carbon can also become graphite with no barrier, which may be too easy, the precursor alone first goes on depositing at 225 °C in rev-vdW-DF2. Only bare C atoms and chains become graphite, so any other fragments can jam the face, and delay that by over 100 K. At 175 °C in r²SCAN+rVV10 the cycles don't settle, but swing, and their mean is given. Such swings need the model's uniform layer, and may not be real.", "rev-vdW-DF2": 523.0, "r²SCAN+rVV10": 523.0, "optB88-vdW": 523.0}, {"member": "H2O2", "note": "None up to 923 K in RPBE. With shared crowding, none. The cycles already deposit from 448 K in rev-vdW-DF2 (solid C), 473 K in r²SCAN+rVV10 (solid C) and 423 K in optB88-vdW (solid C), and only the favouring of that solid keeps this from counting. How much of it would form wasn't calculated. At 300 °C rev-vdW-DF2 favours solid C after Ni(acac)2, by 0.96 eV an atom; and NiO after H2O2, by 0.03 eV an atom. The model keeps such atoms on top, for another dose to remove, so a real film may be less pure, or that solid. With no Hubbard U, rev-vdW-DF2 forms NiO from its elements with a static energy of -1.50 eV, 40% less in size than r²SCAN+rVV10's -2.51, so it may miss an oxide. The precursor's carbon has no sink in the model's main runs, so any that stays shuts the face, and limits the growth by assumption. A lack of deposition by the precursor alone, or a window's upper end, is therefore no sign that it's stable. In the other limit, if its carbon can also become graphite with no barrier, which may be too easy, the precursor alone first goes on depositing at 225 °C in rev-vdW-DF2. Only bare C atoms and chains become graphite, so any other fragments can jam the face, and delay that by over 100 K.", "rev-vdW-DF2": 473.0, "r²SCAN+rVV10": 548.0, "optB88-vdW": 473.0}, {"member": "HCHO", "note": "None up to 923 K in rev-vdW-DF2, r²SCAN+rVV10, optB88-vdW and RPBE. The cycles already deposit from 523 K in rev-vdW-DF2 (solid C), 523 K in r²SCAN+rVV10 (solid C) and 498 K in optB88-vdW (solid C), and only the favouring of that solid keeps this from counting. How much of it would form wasn't calculated. With no Hubbard U, rev-vdW-DF2 forms NiO from its elements with a static energy of -1.50 eV, 40% less in size than r²SCAN+rVV10's -2.51, so it may miss an oxide. The precursor's carbon has no sink in the model's main runs, so any that stays shuts the face, and limits the growth by assumption. A lack of deposition by the precursor alone, or a window's upper end, is therefore no sign that it's stable. In the other limit, if its carbon can also become graphite with no barrier, which may be too easy, the precursor alone first goes on depositing at 225 °C in rev-vdW-DF2. Only bare C atoms and chains become graphite, so any other fragments can jam the face, and delay that by over 100 K."}, {"member": "HCOOH", "note": "None up to 923 K in RPBE. With shared crowding, 623 K. The cycles already deposit from 548 K in rev-vdW-DF2 (solid C), 498 K in r²SCAN+rVV10 (solid C) and 523 K in optB88-vdW (solid C), and only the favouring of that solid keeps this from counting. How much of it would form wasn't calculated. At 375 °C rev-vdW-DF2 favours solid C after Ni(acac)2, by 0.96 eV an atom. The model keeps such atoms on top, for another dose to remove, so a real film may be less pure, or that solid. With no Hubbard U, rev-vdW-DF2 forms NiO from its elements with a static energy of -1.50 eV, 40% less in size than r²SCAN+rVV10's -2.51, so it may miss an oxide. The precursor's carbon has no sink in the model's main runs, so any that stays shuts the face, and limits the growth by assumption. A lack of deposition by the precursor alone, or a window's upper end, is therefore no sign that it's stable. In the other limit, if its carbon can also become graphite with no barrier, which may be too easy, the precursor alone first goes on depositing at 225 °C in rev-vdW-DF2. Only bare C atoms and chains become graphite, so any other fragments can jam the face, and delay that by over 100 K.", "rev-vdW-DF2": 598.0, "r²SCAN+rVV10": 723.0, "optB88-vdW": 573.0}, {"member": "HI and then H2", "note": "None up to 923 K in RPBE. With shared crowding, none. At 300 °C rev-vdW-DF2 favours solid C after Ni(acac)2, by 1.00 eV an atom; and C after HI, by 0.70 eV an atom. The model keeps such atoms on top, for another dose to remove, so a real film may be less pure, or that solid. With no Hubbard U, rev-vdW-DF2 forms NiO from its elements with a static energy of -1.50 eV, 40% less in size than r²SCAN+rVV10's -2.51, so it may miss an oxide. The precursor's carbon has no sink in the model's main runs, so any that stays shuts the face, and limits the growth by assumption. A lack of deposition by the precursor alone, or a window's upper end, is therefore no sign that it's stable. In the other limit, if its carbon can also become graphite with no barrier, which may be too easy, the precursor alone first goes on depositing at 225 °C in rev-vdW-DF2. Only bare C atoms and chains become graphite, so any other fragments can jam the face, and delay that by over 100 K.", "rev-vdW-DF2": 498.0, "r²SCAN+rVV10": 473.0, "optB88-vdW": 473.0}, {"member": "N2H4", "note": "None up to 923 K in RPBE. With shared crowding, 623 K. The cycles already deposit from 498 K in rev-vdW-DF2 (solid C), 548 K in r²SCAN+rVV10 (solid C) and 498 K in optB88-vdW (solid C), and only the favouring of that solid keeps this from counting. How much of it would form wasn't calculated. At 350 °C rev-vdW-DF2 favours solid C after Ni(acac)2, by 0.96 eV an atom; and Ni3N (which is unstable to its elements at 300 °C, and so stands for an impure film) after N2H4, by 0.10 eV an atom. The model keeps such atoms on top, for another dose to remove, so a real film may be less pure, or that solid. With no Hubbard U, rev-vdW-DF2 forms NiO from its elements with a static energy of -1.50 eV, 40% less in size than r²SCAN+rVV10's -2.51, so it may miss an oxide. The precursor's carbon has no sink in the model's main runs, so any that stays shuts the face, and limits the growth by assumption. A lack of deposition by the precursor alone, or a window's upper end, is therefore no sign that it's stable. In the other limit, if its carbon can also become graphite with no barrier, which may be too easy, the precursor alone first goes on depositing at 225 °C in rev-vdW-DF2. Only bare C atoms and chains become graphite, so any other fragments can jam the face, and delay that by over 100 K. Near or below the simulated amounts of N*, DFT's layers rebuild the face or react, so their saturation is unsure, and a real face may go on reacting.", "rev-vdW-DF2": 573.0, "r²SCAN+rVV10": 573.0, "optB88-vdW": 573.0}, {"member": "N2O", "note": "None up to 923 K in RPBE. With shared crowding, none. The cycles already deposit from 473 K in rev-vdW-DF2 (solid C), 423 K in r²SCAN+rVV10 (solid C) and 448 K in optB88-vdW (solid C), and only the favouring of that solid keeps this from counting. How much of it would form wasn't calculated. At 325 °C rev-vdW-DF2 favours solid C after Ni(acac)2, by 0.95 eV an atom. The model keeps such atoms on top, for another dose to remove, so a real film may be less pure, or that solid. With no Hubbard U, rev-vdW-DF2 forms NiO from its elements with a static energy of -1.50 eV, 40% less in size than r²SCAN+rVV10's -2.51, so it may miss an oxide. The precursor's carbon has no sink in the model's main runs, so any that stays shuts the face, and limits the growth by assumption. A lack of deposition by the precursor alone, or a window's upper end, is therefore no sign that it's stable. In the other limit, if its carbon can also become graphite with no barrier, which may be too easy, the precursor alone first goes on depositing at 225 °C in rev-vdW-DF2. Only bare C atoms and chains become graphite, so any other fragments can jam the face, and delay that by over 100 K.", "rev-vdW-DF2": 523.0, "r²SCAN+rVV10": 523.0, "optB88-vdW": 523.0}, {"member": "NH3", "note": "None up to 923 K in RPBE. With shared crowding, 623 K. The cycles already deposit from 523 K in rev-vdW-DF2 (solid C), 548 K in r²SCAN+rVV10 (solid C) and 498 K in optB88-vdW (solid C), and only the favouring of that solid keeps this from counting. How much of it would form wasn't calculated. At 350 °C rev-vdW-DF2 favours solid C after Ni(acac)2, by 0.96 eV an atom; and Ni3N (which is unstable to its elements at 300 °C, and so stands for an impure film) after NH3, by 0.05 eV an atom. The model keeps such atoms on top, for another dose to remove, so a real film may be less pure, or that solid. With no Hubbard U, rev-vdW-DF2 forms NiO from its elements with a static energy of -1.50 eV, 40% less in size than r²SCAN+rVV10's -2.51, so it may miss an oxide. The precursor's carbon has no sink in the model's main runs, so any that stays shuts the face, and limits the growth by assumption. A lack of deposition by the precursor alone, or a window's upper end, is therefore no sign that it's stable. In the other limit, if its carbon can also become graphite with no barrier, which may be too easy, the precursor alone first goes on depositing at 225 °C in rev-vdW-DF2. Only bare C atoms and chains become graphite, so any other fragments can jam the face, and delay that by over 100 K. Near or below the simulated amounts of N*, DFT's layers rebuild the face or react, so their saturation is unsure, and a real face may go on reacting.", "rev-vdW-DF2": 573.0, "r²SCAN+rVV10": 598.0, "optB88-vdW": 573.0}, {"member": "NH3 and then H2", "note": "None up to 923 K in RPBE. With shared crowding, 473 K. At 325 °C rev-vdW-DF2 favours solid C after Ni(acac)2, by 0.99 eV an atom; and Ni3N (which is unstable to its elements at 300 °C, and so stands for an impure film) after NH3, by 0.06 eV an atom. The model keeps such atoms on top, for another dose to remove, so a real film may be less pure, or that solid. With no Hubbard U, rev-vdW-DF2 forms NiO from its elements with a static energy of -1.50 eV, 40% less in size than r²SCAN+rVV10's -2.51, so it may miss an oxide. The precursor's carbon has no sink in the model's main runs, so any that stays shuts the face, and limits the growth by assumption. A lack of deposition by the precursor alone, or a window's upper end, is therefore no sign that it's stable. In the other limit, if its carbon can also become graphite with no barrier, which may be too easy, the precursor alone first goes on depositing at 225 °C in rev-vdW-DF2. Only bare C atoms and chains become graphite, so any other fragments can jam the face, and delay that by over 100 K.", "rev-vdW-DF2": 498.0, "r²SCAN+rVV10": 473.0, "optB88-vdW": 473.0}, {"member": "O2", "note": "None up to 923 K in RPBE. With shared crowding, none. The cycles already deposit from 448 K in r²SCAN+rVV10 (solid NiO), and only the favouring of that solid keeps this from counting. How much of it would form wasn't calculated. At 300 °C rev-vdW-DF2 favours solid C after Ni(acac)2, by 0.96 eV an atom; and NiO after O2, by 0.41 eV an atom. The model keeps such atoms on top, for another dose to remove, so a real film may be less pure, or that solid. With O2 or O3 alone, all 12 checked published processes of Co, Cu, Ni and W gave oxides, which can't grow in these cycles, so the growth of metallic Ni is probably false. With no Hubbard U, rev-vdW-DF2 forms NiO from its elements with a static energy of -1.50 eV, 40% less in size than r²SCAN+rVV10's -2.51, so it may miss an oxide. The precursor's carbon has no sink in the model's main runs, so any that stays shuts the face, and limits the growth by assumption. A lack of deposition by the precursor alone, or a window's upper end, is therefore no sign that it's stable. In the other limit, if its carbon can also become graphite with no barrier, which may be too easy, the precursor alone first goes on depositing at 225 °C in rev-vdW-DF2. Only bare C atoms and chains become graphite, so any other fragments can jam the face, and delay that by over 100 K. NiO leaves as fast as its vapour pressure in the model allows at 550 to 650 °C in RPBE. That rate is an upper bound, and the pressure can be several powers of ten off, so any etching, onset or end of growth there is unsure. Near or below the simulated amounts of O*, DFT's layers rebuild the face or react, so their saturation is unsure, and a real face may go on reacting.", "rev-vdW-DF2": 448.0, "r²SCAN+rVV10": 473.0, "optB88-vdW": 448.0}, {"member": "O2 and then CH3OH", "note": "None up to 923 K in RPBE. With shared crowding, none. At 300 °C rev-vdW-DF2 favours solid C after Ni(acac)2, by 0.97 eV an atom; and NiO after O2, by 0.41 eV an atom; and C after CH3OH, by 0.62 eV an atom. The model keeps such atoms on top, for another dose to remove, so a real film may be less pure, or that solid. With no Hubbard U, rev-vdW-DF2 forms NiO from its elements with a static energy of -1.50 eV, 40% less in size than r²SCAN+rVV10's -2.51, so it may miss an oxide. The precursor's carbon has no sink in the model's main runs, so any that stays shuts the face, and limits the growth by assumption. A lack of deposition by the precursor alone, or a window's upper end, is therefore no sign that it's stable. In the other limit, if its carbon can also become graphite with no barrier, which may be too easy, the precursor alone first goes on depositing at 225 °C in rev-vdW-DF2. Only bare C atoms and chains become graphite, so any other fragments can jam the face, and delay that by over 100 K. NiO leaves as fast as its vapour pressure in the model allows at 550 to 650 °C in RPBE. That rate is an upper bound, and the pressure can be several powers of ten off, so any etching, onset or end of growth there is unsure. Near or below the simulated amounts of O*, DFT's layers rebuild the face or react, so their saturation is unsure, and a real face may go on reacting.", "rev-vdW-DF2": 423.0, "r²SCAN+rVV10": 473.0, "optB88-vdW": 423.0}, {"member": "O2 and then H2", "note": "None up to 923 K in RPBE. With shared crowding, 423 K. The cycles already deposit from 373 K in r²SCAN+rVV10 (solid C) and 373 K in optB88-vdW (solid C), and only the favouring of that solid keeps this from counting. How much of it would form wasn't calculated. At 250 °C rev-vdW-DF2 favours solid C after Ni(acac)2, by 0.91 eV an atom; and NiO after O2, by 0.43 eV an atom. The model keeps such atoms on top, for another dose to remove, so a real film may be less pure, or that solid. With no Hubbard U, rev-vdW-DF2 forms NiO from its elements with a static energy of -1.50 eV, 40% less in size than r²SCAN+rVV10's -2.51, so it may miss an oxide. The precursor's carbon has no sink in the model's main runs, so any that stays shuts the face, and limits the growth by assumption. A lack of deposition by the precursor alone, or a window's upper end, is therefore no sign that it's stable. In the other limit, if its carbon can also become graphite with no barrier, which may be too easy, the precursor alone first goes on depositing at 225 °C in rev-vdW-DF2. Only bare C atoms and chains become graphite, so any other fragments can jam the face, and delay that by over 100 K. NiO leaves as fast as its vapour pressure in the model allows at 550 to 650 °C in RPBE. That rate is an upper bound, and the pressure can be several powers of ten off, so any etching, onset or end of growth there is unsure.", "rev-vdW-DF2": 373.0, "r²SCAN+rVV10": 398.0, "optB88-vdW": 398.0}, {"member": "O2 and then NH3", "note": "None up to 923 K in RPBE. With shared crowding, 573 K. The cycles already deposit from 448 K in r²SCAN+rVV10 (solid NiO), and only the favouring of that solid keeps this from counting. How much of it would form wasn't calculated. At 300 °C rev-vdW-DF2 favours solid C after Ni(acac)2, by 0.96 eV an atom; and NiO after O2, by 0.41 eV an atom; and NiO after NH3, by 0.06 eV an atom. The model keeps such atoms on top, for another dose to remove, so a real film may be less pure, or that solid. With no Hubbard U, rev-vdW-DF2 forms NiO from its elements with a static energy of -1.50 eV, 40% less in size than r²SCAN+rVV10's -2.51, so it may miss an oxide. The precursor's carbon has no sink in the model's main runs, so any that stays shuts the face, and limits the growth by assumption. A lack of deposition by the precursor alone, or a window's upper end, is therefore no sign that it's stable. In the other limit, if its carbon can also become graphite with no barrier, which may be too easy, the precursor alone first goes on depositing at 225 °C in rev-vdW-DF2. Only bare C atoms and chains become graphite, so any other fragments can jam the face, and delay that by over 100 K. NiO leaves as fast as its vapour pressure in the model allows at 550 to 650 °C in RPBE. That rate is an upper bound, and the pressure can be several powers of ten off, so any etching, onset or end of growth there is unsure. Near or below the simulated amounts of O*, DFT's layers rebuild the face or react, so their saturation is unsure, and a real face may go on reacting.", "rev-vdW-DF2": 448.0, "r²SCAN+rVV10": 473.0, "optB88-vdW": 448.0}, {"member": "O3", "note": "None up to 923 K in RPBE. With shared crowding, none. The cycles already deposit from 448 K in r²SCAN+rVV10 (solid NiO), and only the favouring of that solid keeps this from counting. How much of it would form wasn't calculated. At 300 °C rev-vdW-DF2 favours solid C after Ni(acac)2, by 0.96 eV an atom; and NiO after O3, by 0.45 eV an atom. The model keeps such atoms on top, for another dose to remove, so a real film may be less pure, or that solid. With O2 or O3 alone, all 12 checked published processes of Co, Cu, Ni and W gave oxides, which can't grow in these cycles, so the growth of metallic Ni is probably false. With no Hubbard U, rev-vdW-DF2 forms NiO from its elements with a static energy of -1.50 eV, 40% less in size than r²SCAN+rVV10's -2.51, so it may miss an oxide. The precursor's carbon has no sink in the model's main runs, so any that stays shuts the face, and limits the growth by assumption. A lack of deposition by the precursor alone, or a window's upper end, is therefore no sign that it's stable. In the other limit, if its carbon can also become graphite with no barrier, which may be too easy, the precursor alone first goes on depositing at 225 °C in rev-vdW-DF2. Only bare C atoms and chains become graphite, so any other fragments can jam the face, and delay that by over 100 K. NiO leaves as fast as its vapour pressure in the model allows at 550 to 650 °C in RPBE. That rate is an upper bound, and the pressure can be several powers of ten off, so any etching, onset or end of growth there is unsure. Near or below the simulated amounts of O*, DFT's layers rebuild the face or react, so their saturation is unsure, and a real face may go on reacting.", "rev-vdW-DF2": 448.0, "r²SCAN+rVV10": 473.0, "optB88-vdW": 448.0}, {"member": "O3 and then H2", "note": "None up to 923 K in RPBE. With shared crowding, 423 K. The cycles already deposit from 373 K in r²SCAN+rVV10 (solid C) and 373 K in optB88-vdW (solid C), and only the favouring of that solid keeps this from counting. How much of it would form wasn't calculated. At 250 °C rev-vdW-DF2 favours solid C after Ni(acac)2, by 0.91 eV an atom; and NiO after O3, by 0.48 eV an atom. The model keeps such atoms on top, for another dose to remove, so a real film may be less pure, or that solid. With no Hubbard U, rev-vdW-DF2 forms NiO from its elements with a static energy of -1.50 eV, 40% less in size than r²SCAN+rVV10's -2.51, so it may miss an oxide. The precursor's carbon has no sink in the model's main runs, so any that stays shuts the face, and limits the growth by assumption. A lack of deposition by the precursor alone, or a window's upper end, is therefore no sign that it's stable. In the other limit, if its carbon can also become graphite with no barrier, which may be too easy, the precursor alone first goes on depositing at 225 °C in rev-vdW-DF2. Only bare C atoms and chains become graphite, so any other fragments can jam the face, and delay that by over 100 K. NiO leaves as fast as its vapour pressure in the model allows at 550 to 650 °C in RPBE. That rate is an upper bound, and the pressure can be several powers of ten off, so any etching, onset or end of growth there is unsure.", "rev-vdW-DF2": 373.0, "r²SCAN+rVV10": 398.0, "optB88-vdW": 398.0}, {"member": "Si2H6", "note": "None up to 923 K in rev-vdW-DF2, r²SCAN+rVV10, optB88-vdW and RPBE. With no Hubbard U, rev-vdW-DF2 forms NiO from its elements with a static energy of -1.50 eV, 40% less in size than r²SCAN+rVV10's -2.51, so it may miss an oxide. The precursor's carbon has no sink in the model's main runs, so any that stays shuts the face, and limits the growth by assumption. A lack of deposition by the precursor alone, or a window's upper end, is therefore no sign that it's stable. In the other limit, if its carbon can also become graphite with no barrier, which may be too easy, the precursor alone first goes on depositing at 225 °C in rev-vdW-DF2. Only bare C atoms and chains become graphite, so any other fragments can jam the face, and delay that by over 100 K."}, {"member": "SiH(CH3)3", "note": "None up to 923 K in rev-vdW-DF2, r²SCAN+rVV10, optB88-vdW and RPBE. With no Hubbard U, rev-vdW-DF2 forms NiO from its elements with a static energy of -1.50 eV, 40% less in size than r²SCAN+rVV10's -2.51, so it may miss an oxide. The precursor's carbon has no sink in the model's main runs, so any that stays shuts the face, and limits the growth by assumption. A lack of deposition by the precursor alone, or a window's upper end, is therefore no sign that it's stable. In the other limit, if its carbon can also become graphite with no barrier, which may be too easy, the precursor alone first goes on depositing at 225 °C in rev-vdW-DF2. Only bare C atoms and chains become graphite, so any other fragments can jam the face, and delay that by over 100 K."}, {"member": "SiH4", "note": "None up to 923 K in rev-vdW-DF2, r²SCAN+rVV10, optB88-vdW and RPBE. With no Hubbard U, rev-vdW-DF2 forms NiO from its elements with a static energy of -1.50 eV, 40% less in size than r²SCAN+rVV10's -2.51, so it may miss an oxide. The precursor's carbon has no sink in the model's main runs, so any that stays shuts the face, and limits the growth by assumption. A lack of deposition by the precursor alone, or a window's upper end, is therefore no sign that it's stable. In the other limit, if its carbon can also become graphite with no barrier, which may be too easy, the precursor alone first goes on depositing at 225 °C in rev-vdW-DF2. Only bare C atoms and chains become graphite, so any other fragments can jam the face, and delay that by over 100 K."}, {"member": "Zn(C2H5)2", "note": "None up to 923 K in rev-vdW-DF2, r²SCAN+rVV10, optB88-vdW and RPBE. With no Hubbard U, rev-vdW-DF2 forms NiO from its elements with a static energy of -1.50 eV, 40% less in size than r²SCAN+rVV10's -2.51, so it may miss an oxide. The precursor's carbon has no sink in the model's main runs, so any that stays shuts the face, and limits the growth by assumption. A lack of deposition by the precursor alone, or a window's upper end, is therefore no sign that it's stable. In the other limit, if its carbon can also become graphite with no barrier, which may be too easy, the precursor alone first goes on depositing at 225 °C in rev-vdW-DF2. Only bare C atoms and chains become graphite, so any other fragments can jam the face, and delay that by over 100 K. Zn leaves as fast as its vapour pressure in the model allows at 50 to 175 °C in rev-vdW-DF2; 200 to 650 °C in r²SCAN+rVV10; 50 to 100 °C in optB88-vdW. That rate is an upper bound, and the pressure can be several powers of ten off, so any etching, onset or end of growth there is unsure."}, {"member": "chd", "note": "None up to 923 K in rev-vdW-DF2, r²SCAN+rVV10, optB88-vdW and RPBE. The cycles already deposit from 523 K in rev-vdW-DF2 (solid C), 498 K in r²SCAN+rVV10 (solid C) and 473 K in optB88-vdW (solid C), and only the favouring of that solid keeps this from counting. How much of it would form wasn't calculated. With no Hubbard U, rev-vdW-DF2 forms NiO from its elements with a static energy of -1.50 eV, 40% less in size than r²SCAN+rVV10's -2.51, so it may miss an oxide. The precursor's carbon has no sink in the model's main runs, so any that stays shuts the face, and limits the growth by assumption. A lack of deposition by the precursor alone, or a window's upper end, is therefore no sign that it's stable. In the other limit, if its carbon can also become graphite with no barrier, which may be too easy, the precursor alone first goes on depositing at 225 °C in rev-vdW-DF2. Only bare C atoms and chains become graphite, so any other fragments can jam the face, and delay that by over 100 K."}], "agreement": {"margin": 25.0, "all methods": {"on_each_member's_sign": {"agree": 16, "disagree": 0}, "on_each_pair's_order": {"agree": 69, "disagree": 0, "too_close_to_tell": 51}}, "r²SCAN+rVV10 against rev-vdW-DF2": {"on_each_member's_sign": {"agree": 16, "disagree": 0}, "on_each_pair's_order": {"agree": 71, "disagree": 0, "too_close_to_tell": 49}, "mean_difference": 20.3, "mean_absolute_difference_as_percent_of_the_mean_size": 6.1, "mean_absolute_difference_in_changes_between_members_as_percent_of_their_mean_size": 54.2}, "optB88-vdW against rev-vdW-DF2": {"on_each_member's_sign": {"agree": 16, "disagree": 0}, "on_each_pair's_order": {"agree": 76, "disagree": 0, "too_close_to_tell": 44}, "mean_difference": -3.12, "mean_absolute_difference_as_percent_of_the_mean_size": 1.9, "mean_absolute_difference_in_changes_between_members_as_percent_of_their_mean_size": 20.7}}}, {"quantity": "the width of the film's window of self-limited growth up to 400 °C, in K (25 for each temperature in it)", "methods_and_checks": ["Our own mean-field simulations of thermal ALD on one face of the film, every 25 °C from 50 to 650 °C, with rate constants from plane-wave DFT: rev-vdW-DF2's structures and vibrations, and each functional's single points. Doses are 10 Pa of the precursor for 2 s and 100 Pa of each co-reactant for 10 s. optB88-vdW is close kin to rev-vdW-DF2, and RPBE has no dispersion, which can give a molecule a false barrier to landing. The model has only the film's own surface and buries free carbon only where a quantity says so, so it can miss the decomposition that ends a real window. It assumes that by-products never return, so that an uphill cycle can run, that a dose of Si or B limits itself, and that just one layer of a compound film can react in a cycle, and mixes freely. It also assumes that H and a co-reactant's own species don't crowd the precursor's, though in DFT's layers they do. Many windows rest on that, so a note gives rev-vdW-DF2's value with shared crowding where it differs. Each cycle has its own list of steps, whose choice can change a carbon-bearing precursor's growth hundreds of times, and decide whether there is any. A full layer can jam, since a step's products need their whole size in it, which can give a false lack of growth. Growth can be very sensitive to those sizes: making one residue 7% smaller cut one cycle's a hundredfold, and giving fragments that differ only in H their own sizes, in place of one, moved some onsets by over 200 K, in several functionals alike. Growth counts as the film's where it's near its composition, the precursor doesn't go on depositing with its residues, and no one foreign solid stays favoured, with over one atom a nm² of its foreign elements on the face, through all the doses (in unlimited growth, the precursor's) of the last cycle, or of most of the last ones where they swing. One usually is after some dose, so a real film may be impure. Growth doesn't count as self-limited where a longer dose of the precursor, or of a co-reactant with Al or Zn, was found to raise the deposit steeply, to several layers. All four functionals put every checked deposition from a halide, a carbonyl or RuO4 too far uphill, by about half of its enthalpy's mean size, so a lack of growth, or etching, may be false even where they agree. This model missed our pass mark against published processes (70% of each outcome right, and temperatures within 50 K, better than guessing their median and 75% in order). So did an earlier version, whose cases guided its changes. It ran at its own doses, on flat faces, and is fitted to no case, but wasn't built blind to any. Growth counted, self-limited or not, at any temperature that the paper tried, unless one foreign solid stayed favoured. The figures are rev-vdW-DF2's. Its new cases are too few for a pass. Of 6 processes that grew the metal, it grew it in 3, but all of those are just old cases with one more dose. In 6 that grew an oxide or a nitride, it grew no metal, but nothing else either. For 7 precursors, its temperatures of decomposition were a mean 219 K from the published ones (42% of the absolute temperature; +162 K with its sign), or 120 K (23%; +40 K) if their carbon can become graphite, against 85 K for guessing their median. Many of the published ones are only upper bounds, and one is disputed. On the old cases, which are no test of the changes, it grew the metal in 19 of the 24 that did (RPBE in 4, and rev-vdW-DF2 in 2 if every adsorbate crowds every other), and wrongly in 3 of the 11 that didn't. It was off by 78 K (16%; +58 K) in 18 lowest reported temperatures of growth, against 47 K for guessing, and by 267 K (50%; +255 K) in 8 of decomposition, or 126 K (24%; +37 K) with graphite, against 86 K. Temperatures outside 50 to 650 °C count as those ends, and without graphite 9 of the 15 precursors didn't decompose below 650 °C. Most of the processes that grew the metal burn the ligands of Ru, Rh or Ir, and none confirms the model's growth from a chloride, or of a silicide or an aluminide. The model also missed our pass mark on published processes for Co, Cu, Ni, Pt, W and four nitrides, with no silicide or aluminide among them. They were listed beforehand, but the model was then changed after runs on closely related cycles, and a few weren't calculated. In rev-vdW-DF2 it grew the metal in 13 of 15 that did (7 if every adsorbate crowds every other, and 4 in RPBE), though two of those were only a Cu precursor's own decomposition. The count stayed at 13 until more of nitrogen's steps were added, which made it 14, but that came after these results had been seen, so the gain is no test. It grew the metal in just 2 of 12 more that had been set aside as poorer tests. It grew a conducting nitride in 2 of 10 that did, and only from 450 °C. Of 28 that gave an oxide, another nitride or nothing, it wrongly grew the conductor in 11 (4 with that crowding), and nothing in 14. With O₂ or O₃ as the only co-reactant, all 12 processes of Co, Cu, Ni and W really gave oxides, but it gave the metal in 7. It was off by a mean 122 K (23% of the absolute temperature; +89 K with its sign) in 11 lowest reported temperatures of growth, most of all on the nitrides, against 79 K for guessing their median. In 11 temperatures of decomposition, many only bounds and none on Cu or Ni, it was off by 264 K (51%; +264 K), or 135 K (26%; +84 K) with graphite, against 66 K. Those figures count as 650 °C the 2 that didn't grow below that, and the 7 that didn't decompose (1 with graphite)."], "members": [{"member": "(CH3)2NNH2", "note": "With no Hubbard U, rev-vdW-DF2 forms NiO from its elements with a static energy of -1.50 eV, 40% less in size than r²SCAN+rVV10's -2.51, so it may miss an oxide. The precursor's carbon has no sink in the model's main runs, so any that stays shuts the face, and limits the growth by assumption. A lack of deposition by the precursor alone, or a window's upper end, is therefore no sign that it's stable. In the other limit, if its carbon can also become graphite with no barrier, which may be too easy, the precursor alone first goes on depositing at 225 °C in rev-vdW-DF2. Only bare C atoms and chains become graphite, so any other fragments can jam the face, and delay that by over 100 K.", "rev-vdW-DF2": 0.0, "r²SCAN+rVV10": 0.0, "optB88-vdW": 0.0, "RPBE": 0.0}, {"member": "(CH3)3CNH2", "note": "With no Hubbard U, rev-vdW-DF2 forms NiO from its elements with a static energy of -1.50 eV, 40% less in size than r²SCAN+rVV10's -2.51, so it may miss an oxide. The precursor's carbon has no sink in the model's main runs, so any that stays shuts the face, and limits the growth by assumption. A lack of deposition by the precursor alone, or a window's upper end, is therefore no sign that it's stable. In the other limit, if its carbon can also become graphite with no barrier, which may be too easy, the precursor alone first goes on depositing at 225 °C in rev-vdW-DF2. Only bare C atoms and chains become graphite, so any other fragments can jam the face, and delay that by over 100 K.", "rev-vdW-DF2": 0.0, "r²SCAN+rVV10": 0.0, "optB88-vdW": 0.0, "RPBE": 0.0}, {"member": "Al(CH3)3", "note": "With no Hubbard U, rev-vdW-DF2 forms NiO from its elements with a static energy of -1.50 eV, 40% less in size than r²SCAN+rVV10's -2.51, so it may miss an oxide. The precursor's carbon has no sink in the model's main runs, so any that stays shuts the face, and limits the growth by assumption. A lack of deposition by the precursor alone, or a window's upper end, is therefore no sign that it's stable. In the other limit, if its carbon can also become graphite with no barrier, which may be too easy, the precursor alone first goes on depositing at 225 °C in rev-vdW-DF2. Only bare C atoms and chains become graphite, so any other fragments can jam the face, and delay that by over 100 K.", "rev-vdW-DF2": 0.0, "r²SCAN+rVV10": 0.0, "optB88-vdW": 0.0, "RPBE": 0.0}, {"member": "AlH3(N(CH3)3)", "note": "With no Hubbard U, rev-vdW-DF2 forms NiO from its elements with a static energy of -1.50 eV, 40% less in size than r²SCAN+rVV10's -2.51, so it may miss an oxide. The precursor's carbon has no sink in the model's main runs, so any that stays shuts the face, and limits the growth by assumption. A lack of deposition by the precursor alone, or a window's upper end, is therefore no sign that it's stable. In the other limit, if its carbon can also become graphite with no barrier, which may be too easy, the precursor alone first goes on depositing at 225 °C in rev-vdW-DF2. Only bare C atoms and chains become graphite, so any other fragments can jam the face, and delay that by over 100 K.", "rev-vdW-DF2": 0.0, "r²SCAN+rVV10": 0.0, "optB88-vdW": 0.0, "RPBE": 0.0}, {"member": "B2H6", "note": "With no Hubbard U, rev-vdW-DF2 forms NiO from its elements with a static energy of -1.50 eV, 40% less in size than r²SCAN+rVV10's -2.51, so it may miss an oxide. The precursor's carbon has no sink in the model's main runs, so any that stays shuts the face, and limits the growth by assumption. A lack of deposition by the precursor alone, or a window's upper end, is therefore no sign that it's stable. In the other limit, if its carbon can also become graphite with no barrier, which may be too easy, the precursor alone first goes on depositing at 225 °C in rev-vdW-DF2. Only bare C atoms and chains become graphite, so any other fragments can jam the face, and delay that by over 100 K. Near or below the simulated amounts of B*, DFT's layers rebuild the face or react, so their saturation is unsure, and a real face may go on reacting.", "rev-vdW-DF2": 0.0, "r²SCAN+rVV10": 0.0, "optB88-vdW": 0.0, "RPBE": 0.0}, {"member": "CH3CH(CH3)OH", "note": "With no Hubbard U, rev-vdW-DF2 forms NiO from its elements with a static energy of -1.50 eV, 40% less in size than r²SCAN+rVV10's -2.51, so it may miss an oxide. The precursor's carbon has no sink in the model's main runs, so any that stays shuts the face, and limits the growth by assumption. A lack of deposition by the precursor alone, or a window's upper end, is therefore no sign that it's stable. In the other limit, if its carbon can also become graphite with no barrier, which may be too easy, the precursor alone first goes on depositing at 225 °C in rev-vdW-DF2. Only bare C atoms and chains become graphite, so any other fragments can jam the face, and delay that by over 100 K.", "rev-vdW-DF2": 0.0, "r²SCAN+rVV10": 0.0, "optB88-vdW": 0.0, "RPBE": 0.0}, {"member": "CH3CH2I and then H2", "note": "With shared crowding, 100 K. The precursor's own deposition leaves 25 K of rev-vdW-DF2's window if its carbon can also become graphite with no barrier. At 300 °C rev-vdW-DF2 favours solid C after Ni(acac)2, by 1.00 eV an atom; and C after CH3CH2I, by 1.12 eV an atom. The model keeps such atoms on top, for another dose to remove, so a real film may be less pure, or that solid. With no Hubbard U, rev-vdW-DF2 forms NiO from its elements with a static energy of -1.50 eV, 40% less in size than r²SCAN+rVV10's -2.51, so it may miss an oxide. The precursor's carbon has no sink in the model's main runs, so any that stays shuts the face, and limits the growth by assumption. A lack of deposition by the precursor alone, or a window's upper end, is therefore no sign that it's stable. In the other limit, if its carbon can also become graphite with no barrier, which may be too easy, the precursor alone first goes on depositing at 225 °C in rev-vdW-DF2. Only bare C atoms and chains become graphite, so any other fragments can jam the face, and delay that by over 100 K.", "rev-vdW-DF2": 225.0, "r²SCAN+rVV10": 225.0, "optB88-vdW": 225.0, "RPBE": 0.0}, {"member": "CH3CH2OH", "note": "With no Hubbard U, rev-vdW-DF2 forms NiO from its elements with a static energy of -1.50 eV, 40% less in size than r²SCAN+rVV10's -2.51, so it may miss an oxide. The precursor's carbon has no sink in the model's main runs, so any that stays shuts the face, and limits the growth by assumption. A lack of deposition by the precursor alone, or a window's upper end, is therefore no sign that it's stable. In the other limit, if its carbon can also become graphite with no barrier, which may be too easy, the precursor alone first goes on depositing at 225 °C in rev-vdW-DF2. Only bare C atoms and chains become graphite, so any other fragments can jam the face, and delay that by over 100 K.", "rev-vdW-DF2": 0.0, "r²SCAN+rVV10": 0.0, "optB88-vdW": 0.0, "RPBE": 0.0}, {"member": "CH3OH", "note": "With no Hubbard U, rev-vdW-DF2 forms NiO from its elements with a static energy of -1.50 eV, 40% less in size than r²SCAN+rVV10's -2.51, so it may miss an oxide. The precursor's carbon has no sink in the model's main runs, so any that stays shuts the face, and limits the growth by assumption. A lack of deposition by the precursor alone, or a window's upper end, is therefore no sign that it's stable. In the other limit, if its carbon can also become graphite with no barrier, which may be too easy, the precursor alone first goes on depositing at 225 °C in rev-vdW-DF2. Only bare C atoms and chains become graphite, so any other fragments can jam the face, and delay that by over 100 K.", "rev-vdW-DF2": 0.0, "r²SCAN+rVV10": 0.0, "optB88-vdW": 0.0, "RPBE": 0.0}, {"member": "H2", "note": "The precursor's own deposition leaves 0 K of rev-vdW-DF2's window if its carbon can also become graphite with no barrier. At 325 °C rev-vdW-DF2 favours solid C after Ni(acac)2, by 1.01 eV an atom. The model keeps such atoms on top, for another dose to remove, so a real film may be less pure, or that solid. With no Hubbard U, rev-vdW-DF2 forms NiO from its elements with a static energy of -1.50 eV, 40% less in size than r²SCAN+rVV10's -2.51, so it may miss an oxide. The precursor's carbon has no sink in the model's main runs, so any that stays shuts the face, and limits the growth by assumption. A lack of deposition by the precursor alone, or a window's upper end, is therefore no sign that it's stable. In the other limit, if its carbon can also become graphite with no barrier, which may be too easy, the precursor alone first goes on depositing at 225 °C in rev-vdW-DF2. Only bare C atoms and chains become graphite, so any other fragments can jam the face, and delay that by over 100 K.", "rev-vdW-DF2": 200.0, "r²SCAN+rVV10": 225.0, "optB88-vdW": 225.0, "RPBE": 0.0}, {"member": "H2O", "note": "With shared crowding, 0 K. The precursor's own deposition leaves 0 K of rev-vdW-DF2's window if its carbon can also become graphite with no barrier. At 325 °C rev-vdW-DF2 favours solid C after Ni(acac)2, by 0.95 eV an atom. The model keeps such atoms on top, for another dose to remove, so a real film may be less pure, or that solid. With no Hubbard U, rev-vdW-DF2 forms NiO from its elements with a static energy of -1.50 eV, 40% less in size than r²SCAN+rVV10's -2.51, so it may miss an oxide. The precursor's carbon has no sink in the model's main runs, so any that stays shuts the face, and limits the growth by assumption. A lack of deposition by the precursor alone, or a window's upper end, is therefore no sign that it's stable. In the other limit, if its carbon can also become graphite with no barrier, which may be too easy, the precursor alone first goes on depositing at 225 °C in rev-vdW-DF2. Only bare C atoms and chains become graphite, so any other fragments can jam the face, and delay that by over 100 K. At 175 °C in r²SCAN+rVV10 the cycles don't settle, but swing, and their mean is given. Such swings need the model's uniform layer, and may not be real.", "rev-vdW-DF2": 175.0, "r²SCAN+rVV10": 175.0, "optB88-vdW": 175.0, "RPBE": 0.0}, {"member": "H2O2", "note": "With shared crowding, 0 K. The precursor's own deposition leaves 25 K of rev-vdW-DF2's window if its carbon can also become graphite with no barrier. At 300 °C rev-vdW-DF2 favours solid C after Ni(acac)2, by 0.96 eV an atom; and NiO after H2O2, by 0.03 eV an atom. The model keeps such atoms on top, for another dose to remove, so a real film may be less pure, or that solid. With no Hubbard U, rev-vdW-DF2 forms NiO from its elements with a static energy of -1.50 eV, 40% less in size than r²SCAN+rVV10's -2.51, so it may miss an oxide. The precursor's carbon has no sink in the model's main runs, so any that stays shuts the face, and limits the growth by assumption. A lack of deposition by the precursor alone, or a window's upper end, is therefore no sign that it's stable. In the other limit, if its carbon can also become graphite with no barrier, which may be too easy, the precursor alone first goes on depositing at 225 °C in rev-vdW-DF2. Only bare C atoms and chains become graphite, so any other fragments can jam the face, and delay that by over 100 K.", "rev-vdW-DF2": 225.0, "r²SCAN+rVV10": 150.0, "optB88-vdW": 225.0, "RPBE": 0.0}, {"member": "HCHO", "note": "With no Hubbard U, rev-vdW-DF2 forms NiO from its elements with a static energy of -1.50 eV, 40% less in size than r²SCAN+rVV10's -2.51, so it may miss an oxide. The precursor's carbon has no sink in the model's main runs, so any that stays shuts the face, and limits the growth by assumption. A lack of deposition by the precursor alone, or a window's upper end, is therefore no sign that it's stable. In the other limit, if its carbon can also become graphite with no barrier, which may be too easy, the precursor alone first goes on depositing at 225 °C in rev-vdW-DF2. Only bare C atoms and chains become graphite, so any other fragments can jam the face, and delay that by over 100 K.", "rev-vdW-DF2": 0.0, "r²SCAN+rVV10": 0.0, "optB88-vdW": 0.0, "RPBE": 0.0}, {"member": "HCOOH", "note": "With shared crowding, 75 K. The precursor's own deposition leaves 0 K of rev-vdW-DF2's window if its carbon can also become graphite with no barrier. At 375 °C rev-vdW-DF2 favours solid C after Ni(acac)2, by 0.96 eV an atom. The model keeps such atoms on top, for another dose to remove, so a real film may be less pure, or that solid. With no Hubbard U, rev-vdW-DF2 forms NiO from its elements with a static energy of -1.50 eV, 40% less in size than r²SCAN+rVV10's -2.51, so it may miss an oxide. The precursor's carbon has no sink in the model's main runs, so any that stays shuts the face, and limits the growth by assumption. A lack of deposition by the precursor alone, or a window's upper end, is therefore no sign that it's stable. In the other limit, if its carbon can also become graphite with no barrier, which may be too easy, the precursor alone first goes on depositing at 225 °C in rev-vdW-DF2. Only bare C atoms and chains become graphite, so any other fragments can jam the face, and delay that by over 100 K.", "rev-vdW-DF2": 100.0, "r²SCAN+rVV10": 0.0, "optB88-vdW": 125.0, "RPBE": 0.0}, {"member": "HI and then H2", "note": "With shared crowding, 0 K. The precursor's own deposition leaves 0 K of rev-vdW-DF2's window if its carbon can also become graphite with no barrier. At 300 °C rev-vdW-DF2 favours solid C after Ni(acac)2, by 1.00 eV an atom; and C after HI, by 0.70 eV an atom. The model keeps such atoms on top, for another dose to remove, so a real film may be less pure, or that solid. With no Hubbard U, rev-vdW-DF2 forms NiO from its elements with a static energy of -1.50 eV, 40% less in size than r²SCAN+rVV10's -2.51, so it may miss an oxide. The precursor's carbon has no sink in the model's main runs, so any that stays shuts the face, and limits the growth by assumption. A lack of deposition by the precursor alone, or a window's upper end, is therefore no sign that it's stable. In the other limit, if its carbon can also become graphite with no barrier, which may be too easy, the precursor alone first goes on depositing at 225 °C in rev-vdW-DF2. Only bare C atoms and chains become graphite, so any other fragments can jam the face, and delay that by over 100 K.", "rev-vdW-DF2": 175.0, "r²SCAN+rVV10": 200.0, "optB88-vdW": 125.0, "RPBE": 0.0}, {"member": "N2H4", "note": "With shared crowding, 75 K. The precursor's own deposition leaves 0 K of rev-vdW-DF2's window if its carbon can also become graphite with no barrier. At 350 °C rev-vdW-DF2 favours solid C after Ni(acac)2, by 0.96 eV an atom; and Ni3N (which is unstable to its elements at 300 °C, and so stands for an impure film) after N2H4, by 0.10 eV an atom. The model keeps such atoms on top, for another dose to remove, so a real film may be less pure, or that solid. With no Hubbard U, rev-vdW-DF2 forms NiO from its elements with a static energy of -1.50 eV, 40% less in size than r²SCAN+rVV10's -2.51, so it may miss an oxide. The precursor's carbon has no sink in the model's main runs, so any that stays shuts the face, and limits the growth by assumption. A lack of deposition by the precursor alone, or a window's upper end, is therefore no sign that it's stable. In the other limit, if its carbon can also become graphite with no barrier, which may be too easy, the precursor alone first goes on depositing at 225 °C in rev-vdW-DF2. Only bare C atoms and chains become graphite, so any other fragments can jam the face, and delay that by over 100 K. Near or below the simulated amounts of N*, DFT's layers rebuild the face or react, so their saturation is unsure, and a real face may go on reacting.", "rev-vdW-DF2": 125.0, "r²SCAN+rVV10": 125.0, "optB88-vdW": 125.0, "RPBE": 0.0}, {"member": "N2O", "note": "With shared crowding, 0 K. The precursor's own deposition leaves 0 K of rev-vdW-DF2's window if its carbon can also become graphite with no barrier. At 325 °C rev-vdW-DF2 favours solid C after Ni(acac)2, by 0.95 eV an atom. The model keeps such atoms on top, for another dose to remove, so a real film may be less pure, or that solid. With no Hubbard U, rev-vdW-DF2 forms NiO from its elements with a static energy of -1.50 eV, 40% less in size than r²SCAN+rVV10's -2.51, so it may miss an oxide. The precursor's carbon has no sink in the model's main runs, so any that stays shuts the face, and limits the growth by assumption. A lack of deposition by the precursor alone, or a window's upper end, is therefore no sign that it's stable. In the other limit, if its carbon can also become graphite with no barrier, which may be too easy, the precursor alone first goes on depositing at 225 °C in rev-vdW-DF2. Only bare C atoms and chains become graphite, so any other fragments can jam the face, and delay that by over 100 K.", "rev-vdW-DF2": 175.0, "r²SCAN+rVV10": 175.0, "optB88-vdW": 175.0, "RPBE": 0.0}, {"member": "NH3", "note": "With shared crowding, 75 K. The precursor's own deposition leaves 0 K of rev-vdW-DF2's window if its carbon can also become graphite with no barrier. At 350 °C rev-vdW-DF2 favours solid C after Ni(acac)2, by 0.96 eV an atom; and Ni3N (which is unstable to its elements at 300 °C, and so stands for an impure film) after NH3, by 0.05 eV an atom. The model keeps such atoms on top, for another dose to remove, so a real film may be less pure, or that solid. With no Hubbard U, rev-vdW-DF2 forms NiO from its elements with a static energy of -1.50 eV, 40% less in size than r²SCAN+rVV10's -2.51, so it may miss an oxide. The precursor's carbon has no sink in the model's main runs, so any that stays shuts the face, and limits the growth by assumption. A lack of deposition by the precursor alone, or a window's upper end, is therefore no sign that it's stable. In the other limit, if its carbon can also become graphite with no barrier, which may be too easy, the precursor alone first goes on depositing at 225 °C in rev-vdW-DF2. Only bare C atoms and chains become graphite, so any other fragments can jam the face, and delay that by over 100 K. Near or below the simulated amounts of N*, DFT's layers rebuild the face or react, so their saturation is unsure, and a real face may go on reacting.", "rev-vdW-DF2": 125.0, "r²SCAN+rVV10": 100.0, "optB88-vdW": 125.0, "RPBE": 0.0}, {"member": "NH3 and then H2", "note": "With shared crowding, 225 K. The precursor's own deposition leaves 0 K of rev-vdW-DF2's window if its carbon can also become graphite with no barrier. At 325 °C rev-vdW-DF2 favours solid C after Ni(acac)2, by 0.99 eV an atom; and Ni3N (which is unstable to its elements at 300 °C, and so stands for an impure film) after NH3, by 0.06 eV an atom. The model keeps such atoms on top, for another dose to remove, so a real film may be less pure, or that solid. With no Hubbard U, rev-vdW-DF2 forms NiO from its elements with a static energy of -1.50 eV, 40% less in size than r²SCAN+rVV10's -2.51, so it may miss an oxide. The precursor's carbon has no sink in the model's main runs, so any that stays shuts the face, and limits the growth by assumption. A lack of deposition by the precursor alone, or a window's upper end, is therefore no sign that it's stable. In the other limit, if its carbon can also become graphite with no barrier, which may be too easy, the precursor alone first goes on depositing at 225 °C in rev-vdW-DF2. Only bare C atoms and chains become graphite, so any other fragments can jam the face, and delay that by over 100 K.", "rev-vdW-DF2": 200.0, "r²SCAN+rVV10": 225.0, "optB88-vdW": 225.0, "RPBE": 0.0}, {"member": "O2", "note": "With shared crowding, 0 K. The precursor's own deposition leaves 50 K of rev-vdW-DF2's window if its carbon can also become graphite with no barrier. At 300 °C rev-vdW-DF2 favours solid C after Ni(acac)2, by 0.96 eV an atom; and NiO after O2, by 0.41 eV an atom. The model keeps such atoms on top, for another dose to remove, so a real film may be less pure, or that solid. With O2 or O3 alone, all 12 checked published processes of Co, Cu, Ni and W gave oxides, which can't grow in these cycles, so the growth of metallic Ni is probably false. With no Hubbard U, rev-vdW-DF2 forms NiO from its elements with a static energy of -1.50 eV, 40% less in size than r²SCAN+rVV10's -2.51, so it may miss an oxide. The precursor's carbon has no sink in the model's main runs, so any that stays shuts the face, and limits the growth by assumption. A lack of deposition by the precursor alone, or a window's upper end, is therefore no sign that it's stable. In the other limit, if its carbon can also become graphite with no barrier, which may be too easy, the precursor alone first goes on depositing at 225 °C in rev-vdW-DF2. Only bare C atoms and chains become graphite, so any other fragments can jam the face, and delay that by over 100 K. NiO leaves as fast as its vapour pressure in the model allows at 550 to 650 °C in RPBE. That rate is an upper bound, and the pressure can be several powers of ten off, so any etching, onset or end of growth there is unsure. Near or below the simulated amounts of O*, DFT's layers rebuild the face or react, so their saturation is unsure, and a real face may go on reacting.", "rev-vdW-DF2": 250.0, "r²SCAN+rVV10": 225.0, "optB88-vdW": 250.0, "RPBE": 0.0}, {"member": "O2 and then CH3OH", "note": "With shared crowding, 0 K. The precursor's own deposition leaves 25 K of rev-vdW-DF2's window if its carbon can also become graphite with no barrier. At 300 °C rev-vdW-DF2 favours solid C after Ni(acac)2, by 0.97 eV an atom; and NiO after O2, by 0.41 eV an atom; and C after CH3OH, by 0.62 eV an atom. The model keeps such atoms on top, for another dose to remove, so a real film may be less pure, or that solid. With no Hubbard U, rev-vdW-DF2 forms NiO from its elements with a static energy of -1.50 eV, 40% less in size than r²SCAN+rVV10's -2.51, so it may miss an oxide. The precursor's carbon has no sink in the model's main runs, so any that stays shuts the face, and limits the growth by assumption. A lack of deposition by the precursor alone, or a window's upper end, is therefore no sign that it's stable. In the other limit, if its carbon can also become graphite with no barrier, which may be too easy, the precursor alone first goes on depositing at 225 °C in rev-vdW-DF2. Only bare C atoms and chains become graphite, so any other fragments can jam the face, and delay that by over 100 K. NiO leaves as fast as its vapour pressure in the model allows at 550 to 650 °C in RPBE. That rate is an upper bound, and the pressure can be several powers of ten off, so any etching, onset or end of growth there is unsure. Near or below the simulated amounts of O*, DFT's layers rebuild the face or react, so their saturation is unsure, and a real face may go on reacting.", "rev-vdW-DF2": 225.0, "r²SCAN+rVV10": 200.0, "optB88-vdW": 275.0, "RPBE": 0.0}, {"member": "O2 and then H2", "note": "With shared crowding, 275 K. The precursor's own deposition leaves 125 K of rev-vdW-DF2's window if its carbon can also become graphite with no barrier. At 250 °C rev-vdW-DF2 favours solid C after Ni(acac)2, by 0.91 eV an atom; and NiO after O2, by 0.43 eV an atom. The model keeps such atoms on top, for another dose to remove, so a real film may be less pure, or that solid. With no Hubbard U, rev-vdW-DF2 forms NiO from its elements with a static energy of -1.50 eV, 40% less in size than r²SCAN+rVV10's -2.51, so it may miss an oxide. The precursor's carbon has no sink in the model's main runs, so any that stays shuts the face, and limits the growth by assumption. A lack of deposition by the precursor alone, or a window's upper end, is therefore no sign that it's stable. In the other limit, if its carbon can also become graphite with no barrier, which may be too easy, the precursor alone first goes on depositing at 225 °C in rev-vdW-DF2. Only bare C atoms and chains become graphite, so any other fragments can jam the face, and delay that by over 100 K. NiO leaves as fast as its vapour pressure in the model allows at 550 to 650 °C in RPBE. That rate is an upper bound, and the pressure can be several powers of ten off, so any etching, onset or end of growth there is unsure.", "rev-vdW-DF2": 325.0, "r²SCAN+rVV10": 300.0, "optB88-vdW": 300.0, "RPBE": 0.0}, {"member": "O2 and then NH3", "note": "With shared crowding, 50 K. The precursor's own deposition leaves 50 K of rev-vdW-DF2's window if its carbon can also become graphite with no barrier. At 300 °C rev-vdW-DF2 favours solid C after Ni(acac)2, by 0.96 eV an atom; and NiO after O2, by 0.41 eV an atom; and NiO after NH3, by 0.06 eV an atom. The model keeps such atoms on top, for another dose to remove, so a real film may be less pure, or that solid. With no Hubbard U, rev-vdW-DF2 forms NiO from its elements with a static energy of -1.50 eV, 40% less in size than r²SCAN+rVV10's -2.51, so it may miss an oxide. The precursor's carbon has no sink in the model's main runs, so any that stays shuts the face, and limits the growth by assumption. A lack of deposition by the precursor alone, or a window's upper end, is therefore no sign that it's stable. In the other limit, if its carbon can also become graphite with no barrier, which may be too easy, the precursor alone first goes on depositing at 225 °C in rev-vdW-DF2. Only bare C atoms and chains become graphite, so any other fragments can jam the face, and delay that by over 100 K. NiO leaves as fast as its vapour pressure in the model allows at 550 to 650 °C in RPBE. That rate is an upper bound, and the pressure can be several powers of ten off, so any etching, onset or end of growth there is unsure. Near or below the simulated amounts of O*, DFT's layers rebuild the face or react, so their saturation is unsure, and a real face may go on reacting.", "rev-vdW-DF2": 250.0, "r²SCAN+rVV10": 225.0, "optB88-vdW": 250.0, "RPBE": 0.0}, {"member": "O3", "note": "With shared crowding, 0 K. The precursor's own deposition leaves 50 K of rev-vdW-DF2's window if its carbon can also become graphite with no barrier. At 300 °C rev-vdW-DF2 favours solid C after Ni(acac)2, by 0.96 eV an atom; and NiO after O3, by 0.45 eV an atom. The model keeps such atoms on top, for another dose to remove, so a real film may be less pure, or that solid. With O2 or O3 alone, all 12 checked published processes of Co, Cu, Ni and W gave oxides, which can't grow in these cycles, so the growth of metallic Ni is probably false. With no Hubbard U, rev-vdW-DF2 forms NiO from its elements with a static energy of -1.50 eV, 40% less in size than r²SCAN+rVV10's -2.51, so it may miss an oxide. The precursor's carbon has no sink in the model's main runs, so any that stays shuts the face, and limits the growth by assumption. A lack of deposition by the precursor alone, or a window's upper end, is therefore no sign that it's stable. In the other limit, if its carbon can also become graphite with no barrier, which may be too easy, the precursor alone first goes on depositing at 225 °C in rev-vdW-DF2. Only bare C atoms and chains become graphite, so any other fragments can jam the face, and delay that by over 100 K. NiO leaves as fast as its vapour pressure in the model allows at 550 to 650 °C in RPBE. That rate is an upper bound, and the pressure can be several powers of ten off, so any etching, onset or end of growth there is unsure. Near or below the simulated amounts of O*, DFT's layers rebuild the face or react, so their saturation is unsure, and a real face may go on reacting.", "rev-vdW-DF2": 250.0, "r²SCAN+rVV10": 225.0, "optB88-vdW": 250.0, "RPBE": 0.0}, {"member": "O3 and then H2", "note": "With shared crowding, 275 K. The precursor's own deposition leaves 125 K of rev-vdW-DF2's window if its carbon can also become graphite with no barrier. At 250 °C rev-vdW-DF2 favours solid C after Ni(acac)2, by 0.91 eV an atom; and NiO after O3, by 0.48 eV an atom. The model keeps such atoms on top, for another dose to remove, so a real film may be less pure, or that solid. With no Hubbard U, rev-vdW-DF2 forms NiO from its elements with a static energy of -1.50 eV, 40% less in size than r²SCAN+rVV10's -2.51, so it may miss an oxide. The precursor's carbon has no sink in the model's main runs, so any that stays shuts the face, and limits the growth by assumption. A lack of deposition by the precursor alone, or a window's upper end, is therefore no sign that it's stable. In the other limit, if its carbon can also become graphite with no barrier, which may be too easy, the precursor alone first goes on depositing at 225 °C in rev-vdW-DF2. Only bare C atoms and chains become graphite, so any other fragments can jam the face, and delay that by over 100 K. NiO leaves as fast as its vapour pressure in the model allows at 550 to 650 °C in RPBE. That rate is an upper bound, and the pressure can be several powers of ten off, so any etching, onset or end of growth there is unsure.", "rev-vdW-DF2": 325.0, "r²SCAN+rVV10": 300.0, "optB88-vdW": 300.0, "RPBE": 0.0}, {"member": "Si2H6", "note": "With no Hubbard U, rev-vdW-DF2 forms NiO from its elements with a static energy of -1.50 eV, 40% less in size than r²SCAN+rVV10's -2.51, so it may miss an oxide. The precursor's carbon has no sink in the model's main runs, so any that stays shuts the face, and limits the growth by assumption. A lack of deposition by the precursor alone, or a window's upper end, is therefore no sign that it's stable. In the other limit, if its carbon can also become graphite with no barrier, which may be too easy, the precursor alone first goes on depositing at 225 °C in rev-vdW-DF2. Only bare C atoms and chains become graphite, so any other fragments can jam the face, and delay that by over 100 K.", "rev-vdW-DF2": 0.0, "r²SCAN+rVV10": 0.0, "optB88-vdW": 0.0, "RPBE": 0.0}, {"member": "SiH(CH3)3", "note": "With no Hubbard U, rev-vdW-DF2 forms NiO from its elements with a static energy of -1.50 eV, 40% less in size than r²SCAN+rVV10's -2.51, so it may miss an oxide. The precursor's carbon has no sink in the model's main runs, so any that stays shuts the face, and limits the growth by assumption. A lack of deposition by the precursor alone, or a window's upper end, is therefore no sign that it's stable. In the other limit, if its carbon can also become graphite with no barrier, which may be too easy, the precursor alone first goes on depositing at 225 °C in rev-vdW-DF2. Only bare C atoms and chains become graphite, so any other fragments can jam the face, and delay that by over 100 K.", "rev-vdW-DF2": 0.0, "r²SCAN+rVV10": 0.0, "optB88-vdW": 0.0, "RPBE": 0.0}, {"member": "SiH4", "note": "With no Hubbard U, rev-vdW-DF2 forms NiO from its elements with a static energy of -1.50 eV, 40% less in size than r²SCAN+rVV10's -2.51, so it may miss an oxide. The precursor's carbon has no sink in the model's main runs, so any that stays shuts the face, and limits the growth by assumption. A lack of deposition by the precursor alone, or a window's upper end, is therefore no sign that it's stable. In the other limit, if its carbon can also become graphite with no barrier, which may be too easy, the precursor alone first goes on depositing at 225 °C in rev-vdW-DF2. Only bare C atoms and chains become graphite, so any other fragments can jam the face, and delay that by over 100 K.", "rev-vdW-DF2": 0.0, "r²SCAN+rVV10": 0.0, "optB88-vdW": 0.0, "RPBE": 0.0}, {"member": "Zn(C2H5)2", "note": "With no Hubbard U, rev-vdW-DF2 forms NiO from its elements with a static energy of -1.50 eV, 40% less in size than r²SCAN+rVV10's -2.51, so it may miss an oxide. The precursor's carbon has no sink in the model's main runs, so any that stays shuts the face, and limits the growth by assumption. A lack of deposition by the precursor alone, or a window's upper end, is therefore no sign that it's stable. In the other limit, if its carbon can also become graphite with no barrier, which may be too easy, the precursor alone first goes on depositing at 225 °C in rev-vdW-DF2. Only bare C atoms and chains become graphite, so any other fragments can jam the face, and delay that by over 100 K. Zn leaves as fast as its vapour pressure in the model allows at 50 to 175 °C in rev-vdW-DF2; 200 to 650 °C in r²SCAN+rVV10; 50 to 100 °C in optB88-vdW. That rate is an upper bound, and the pressure can be several powers of ten off, so any etching, onset or end of growth there is unsure.", "rev-vdW-DF2": 0.0, "r²SCAN+rVV10": 0.0, "optB88-vdW": 0.0, "RPBE": 0.0}, {"member": "chd", "note": "With no Hubbard U, rev-vdW-DF2 forms NiO from its elements with a static energy of -1.50 eV, 40% less in size than r²SCAN+rVV10's -2.51, so it may miss an oxide. The precursor's carbon has no sink in the model's main runs, so any that stays shuts the face, and limits the growth by assumption. A lack of deposition by the precursor alone, or a window's upper end, is therefore no sign that it's stable. In the other limit, if its carbon can also become graphite with no barrier, which may be too easy, the precursor alone first goes on depositing at 225 °C in rev-vdW-DF2. Only bare C atoms and chains become graphite, so any other fragments can jam the face, and delay that by over 100 K.", "rev-vdW-DF2": 0.0, "r²SCAN+rVV10": 0.0, "optB88-vdW": 0.0, "RPBE": 0.0}], "agreement": {"margin": 25.0, "all methods but RPBE": {"on_each_member's_sign": {"agree": 15, "disagree": 0, "too_close_to_tell": 15}, "on_each_pair's_order": {"agree": 273, "disagree": 1, "too_close_to_tell": 161}}, "all methods": {"on_each_member's_sign": {"agree": 0, "disagree": 0, "too_close_to_tell": 30}, "on_each_pair's_order": {"agree": 0, "disagree": 1, "too_close_to_tell": 434}}, "r²SCAN+rVV10 against rev-vdW-DF2": {"on_each_member's_sign": {"agree": 15, "disagree": 0, "too_close_to_tell": 15}, "on_each_pair's_order": {"agree": 278, "disagree": 1, "too_close_to_tell": 156}, "mean_difference": -9.17, "mean_absolute_difference_as_percent_of_the_mean_size": 12.7, "mean_absolute_difference_in_changes_between_members_as_percent_of_their_mean_size": 18.4}, "optB88-vdW against rev-vdW-DF2": {"on_each_member's_sign": {"agree": 16, "disagree": 0, "too_close_to_tell": 14}, "on_each_pair's_order": {"agree": 298, "disagree": 0, "too_close_to_tell": 137}, "mean_difference": 0.833, "mean_absolute_difference_as_percent_of_the_mean_size": 6.7, "mean_absolute_difference_in_changes_between_members_as_percent_of_their_mean_size": 10.9}, "RPBE against rev-vdW-DF2": {"on_each_member's_sign": {"agree": 0, "disagree": 0, "too_close_to_tell": 30}, "on_each_pair's_order": {"agree": 0, "disagree": 0, "too_close_to_tell": 435}, "mean_difference": -112.0, "mean_absolute_difference_as_percent_of_the_mean_size": 100.0, "mean_absolute_difference_in_changes_between_members_as_percent_of_their_mean_size": 100.0}}}]}